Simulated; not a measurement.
{"material": "Fd-3m C(100) on P4₂/nmc HfO₂(001)", "family": "junctions of semiconductors and insulators", "design": {"substrate": "HfO2 P4_2/nmc", "film": "C", "fit": 1}, "method": "One abrupt interface between two stoichiometric slabs in vacuum, at 0 K, with the film strained to the substrate. Indices are on the axes of each space group's standard setting. Each crystal was relaxed beforehand in r²SCAN+rVV10 in VASP. The learned potential PET-MAD ranked its faces and endings, and with D3 chose the arrangement, and but for magnetic metals and some other magnets set the film's thinning and inner displacements and each slab's far face, which DFT holds as they are. r²SCAN+rVV10 in our DFT code (PAW, 480 eV, dipole correction) relaxed up to 6 Å on each side of the interface, and the same atoms of each slab alone, for up to three pairs of endings. The values are those of the pair with the highest work of separation less the cost of its two cuts, which is the potential's less what the bare slabs gain in DFT. Band edges are those of the unstrained bulk crystals in HSE06, plus any spin–orbit shift from r²SCAN in VASP, lined up by the atoms' potentials in each slab's middle, and followed to the interface along any field there.", "check_against_measurements": {"summary": "The valence offsets were compared with published measurements on 103 pairs, whatever face was measured, and the conduction offsets on 40, many of them derived from measured gaps. They were 0.91 and 0.93 eV off (root mean square). Half of the valence offsets were within 0.38 eV, but 19 missed by over 1 eV, and the worst by 3.9 eV. Sorted afterwards, those with a face that is said to be made neutral by a partly filled plane, or with a warning of a field, did no better than predicting no change, and those with a gap of over 6 eV were about 1.2 eV off. The work and the dipole are unchecked. About a fifth of the library was added after this comparison: most of its magnets, ordered alloys and semimetals, every crystal of over 24 atoms, and those with Pr, Nd or a noble gas.", "properties": {"valence offset": {"bar": "missed, with a mean error in a change of 0.92 eV, against a bar of 0.35 and 1.76 for predicting no change", "least_change_taken_as_resolved": "0.95 eV"}, "conduction offset": {"bar": "missed, with a mean error in a change of 0.70 eV, against a bar of 0.35 and 1.42 for predicting no change", "least_change_taken_as_resolved": "0.95 eV"}}}, "known_limit": "Our DFT code often warns that a k-mesh, which is shifted off Γ, lacks the crystal's symmetry. For 107 bulk crystals with that warning, the HSE06 gaps were within 0.1 eV of VASP's. Its effect on the slabs is untested.", "warnings": ["Nothing tests how far the two crystals would react in time, or whether this interface could be grown. Other faces, endings or oxygen contents can give very different values."], "caution": "Some of these results are doubtful; see the notes after them.", "substrate": {"formula": "HfO2", "space_group": "P4_2/nmc", "lattice_lengths_A": [3.564, 3.564, 5.152], "face": "(001)", "cells_in_the_ending": 1, "outer_planes_before_relaxing": "O, Hf at 1.0 Å, O at 2.1 Å, O at 2.6 Å", "on_the_relaxed_bare_face": "each element's outermost atom lies at a depth of 0.0 Å for O and 0.9 Å for Hf", "hse06_gap_eV": 6.3, "r2scan_rvv10_gap_without_spin_orbit_coupling_eV": 5.16, "spin_orbit_coupling_included": true, "bare_ionisation_energy_eV": 9.07, "bare_electron_affinity_eV": 2.77}, "film": {"formula": "C", "space_group": "Fd-3m", "lattice_lengths_A": [3.559, 3.559, 3.559], "face": "(100)", "cells_in_the_ending": 1, "outer_planes_before_relaxing": "C, C at 0.9 Å, C at 1.8 Å, C at 2.7 Å", "note": "The lattice lengths are the unstrained crystal's, and the bare levels the strained film's.", "hse06_gap_eV": 5.3, "r2scan_rvv10_gap_without_spin_orbit_coupling_eV": 4.34, "spin_orbit_coupling_included": false, "bare_ionisation_energy_eV": 6.33, "bare_electron_affinity_eV": 1.02}, "fit": "2 cells of C(100) on 1 of HfO₂(001), with [010] along [100], in 12.7 Å² and 57 atoms; the film is strained by +0.1% and +0.1% in the plane and +0.0% along its normal", "values": {"valence_offset_eV": 3.77, "conduction_offset_eV": 2.77, "work_of_separation_J_per_m2": 3.06, "shortest_distance_across_A": 1.43, "interface_dipole_eV": 1.03, "alignment": "staggered (type II), with the lower conduction edge in HfO₂ and the higher valence edge in C"}, "standard_errors": {}, "definitions": {"valence_offset_eV": "The film's valence edge less the substrate's.", "conduction_offset_eV": "The film's conduction edge less the substrate's.", "work_of_separation_J_per_m2": "The energy to part the interface into two relaxed slabs, with the film still strained.", "shortest_distance_across_A": "The shortest distance between an atom of the substrate and one of the film.", "interface_dipole_eV": "How far joining raises the film's levels against the substrate's, from where a common vacuum level puts them."}, "search": ["the learned potential PET-MAD, with D3's dispersion, relaxed 32 placings, and has a work of separation of 2.85 J/m² for this one", "HfO₂ ends, before relaxing and in one cell of its face, in O, Hf at 1.0 Å, O at 2.1 Å, O at 2.6 Å", "C ends, before relaxing and in one cell of its face, in C, C at 0.9 Å, C at 1.8 Å, C at 2.7 Å", "the far face of C, away from the interface, is capped with hydrogen, which the count of atoms includes"], "other_endings": [], "bonding": "shortest distance across 1.43 Å (C–O, the film's atom first); contacts within 1.17 times their covalent radii and 0.7 Å of both atoms' shortest: C–O 7.9 per nm² at 1.43 Å, C–Hf 7.9 per nm² at 2.34 Å", "structure": {"cell_A": [[3.564, 0.0, 0.0], [0.0, 3.564, 0.0], [0.0, 0.0, 46.08]], "symbols": "O Hf O O Hf O O Hf O O Hf O O Hf O O Hf O O Hf O C C C C C C C C C C C C C C C C H H C C C C C C C C C C C C C C C C H H", "substrate_atoms": 21, "positions_from_the_learned_potential_A": [[1.76, 0.01, 6.63], [1.76, 1.79, 7.57], [3.54, 1.79, 8.5], [1.76, 0.01, 9.24], [3.54, 0.0, 10.21], [3.56, 1.78, 11.21], [1.78, 0.0, 11.8], [1.78, 1.78, 12.82], [0.0, 1.78, 13.86], [1.78, 0.0, 14.36], [0.0, 0.0, 15.39], [0.0, 1.78, 16.43], [1.78, 0.0, 16.93], [1.78, 1.78, 17.97], [0.0, 1.75, 19.05], [1.78, 3.52, 19.52], [0.0, 0.02, 20.53], [0.01, 1.79, 21.64], [1.79, 0.06, 22.06], [1.79, 1.8, 23.04], [0.0, 2.69, 23.93], [2.81, 2.08, 38.44], [1.81, 2.87, 37.6], [0.92, 1.98, 36.7], [1.81, 1.09, 35.82], [2.7, 1.98, 34.93], [1.81, 2.87, 34.05], [0.92, 1.98, 33.16], [1.81, 1.09, 32.27], [2.7, 1.98, 31.38], [1.81, 2.87, 30.49], [0.92, 1.98, 29.6], [1.81, 1.08, 28.71], [2.7, 1.98, 27.84], [1.86, 2.83, 26.93], [0.93, 1.98, 26.04], [1.53, 0.83, 25.16], [3.52, 2.79, 38.69], [2.53, 1.8, 39.45], [1.02, 0.3, 38.44], [0.02, 1.08, 37.6], [2.7, 0.2, 36.7], [0.03, 2.87, 35.82], [0.92, 0.2, 34.93], [0.03, 1.09, 34.05], [2.7, 0.2, 33.16], [0.03, 2.87, 32.27], [0.92, 0.2, 31.38], [0.03, 1.09, 30.49], [2.7, 0.2, 29.6], [0.03, 2.87, 28.71], [0.92, 0.2, 27.8], [3.55, 1.13, 26.93], [2.69, 0.21, 26.01], [0.32, 3.16, 25.22], [1.73, 1.01, 38.69], [0.74, 0.02, 39.45]], "relaxed_positions_A": [[1.76, 0.01, 6.63], [1.76, 1.79, 7.57], [3.54, 1.79, 8.5], [1.76, 0.01, 9.24], [3.54, 0.0, 10.21], [3.56, 1.78, 11.21], [1.78, 0.0, 11.8], [1.78, 1.78, 12.82], [0.0, 1.78, 13.86], [1.78, 0.0, 14.36], [0.0, 0.0, 15.39], [0.0, 1.78, 16.43], [1.78, 0.0, 16.93], [1.78, 1.78, 17.97], [-0.0, 1.76, 19.02], [1.78, 3.55, 19.51], [0.0, 0.05, 20.55], [-0.01, 1.83, 21.61], [1.77, 0.1, 22.05], [1.78, 1.83, 23.06], [-0.02, 2.64, 23.93], [2.82, 2.06, 38.44], [1.82, 2.84, 37.6], [0.93, 1.95, 36.7], [1.82, 1.07, 35.82], [2.71, 1.96, 34.93], [1.82, 2.85, 34.05], [0.93, 1.96, 33.16], [1.82, 1.07, 32.27], [2.71, 1.96, 31.38], [1.82, 2.85, 30.49], [0.93, 1.96, 29.6], [1.82, 1.06, 28.71], [2.71, 1.96, 27.84], [1.87, 2.81, 26.93], [0.94, 1.95, 26.03], [1.54, 0.79, 25.15], [3.53, 2.77, 38.69], [2.54, 1.78, 39.45], [1.03, 0.28, 38.44], [0.04, 1.06, 37.6], [2.71, 0.17, 36.7], [0.04, 2.85, 35.82], [0.93, 0.17, 34.93], [0.04, 1.07, 34.05], [2.71, 0.17, 33.16], [0.04, 2.85, 32.27], [0.93, 0.17, 31.38], [0.04, 1.07, 30.49], [2.71, 0.17, 29.6], [0.04, 2.85, 28.71], [0.93, 0.17, 27.8], [3.56, 1.11, 26.93], [2.7, 0.18, 26.0], [0.33, 3.13, 25.22], [1.75, 0.99, 38.69], [0.76, -0.0, 39.45]], "largest_force_eV_per_A": 0.023}, "notes_on_the_results": {"warnings": ["Alone, the slab of C has states deep in its gap, as a face that isn't fully reconstructed does. Its bare levels, the dipole and the work may therefore be far from a real surface's, and so may the line-up where the crystals hardly bond."]}, "run_times": ["structure search with the learned potential PET-MAD and D3 (57 atoms): 134 s on 16 vCPUs (AMD EPYC).", "r²SCAN+rVV10 potentials and edges of a bulk crystal in our DFT code, 2 runs (2 to 6 atoms): 4 to 7 s each on 16 vCPUs (AMD EPYC).", "HSE06 band edges of a bulk crystal in our DFT code, 2 runs (2 to 6 atoms): 4 to 7 s each on 16 vCPUs (AMD EPYC).", "r²SCAN+rVV10 relaxation of a slab in our DFT code, 3 runs (21 to 57 atoms): 22 to 136 s each on 16 vCPUs (AMD EPYC).", "r²SCAN+rVV10 single point of a slab in our DFT code, 3 runs (21 to 57 atoms): 8 to 23 s each on 16 vCPUs (AMD EPYC, Intel Xeon)."]}